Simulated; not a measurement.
{"material": "P6/mmm SrAg₅(10-10) on P-31m BaSb₂O₆(11-20)", "family": "metals on semiconductors and insulators", "design": {"substrate": "BaSb2O6", "film": "SrAg5", "fit": 1}, "method": "One abrupt interface between two stoichiometric slabs in vacuum, at 0 K, with the film strained to the substrate. Indices are on the axes of each space group's standard setting. Each crystal was relaxed beforehand in r²SCAN+rVV10 in VASP. The learned potential PET-MAD ranked its faces and endings, and with D3 chose the arrangement, and but for magnetic metals and some other magnets set the film's thinning and inner displacements and each slab's far face, which DFT holds as they are. r²SCAN+rVV10 in our DFT code (PAW, 480 eV, dipole correction) relaxed up to 6 Å on each side of the interface, and the same atoms of each slab alone, for up to three pairs of endings. The values are those of the pair with the highest work of separation less the cost of its two cuts, which is the potential's less what the bare slabs gain in DFT. Band edges are those of the unstrained bulk crystals in HSE06, plus any spin–orbit shift from r²SCAN in VASP, lined up by the atoms' potentials in each slab's middle, and followed to the interface along any field there.", "check_against_measurements": {"summary": "The barriers were compared with published measurements on 249 pairs, whatever face was measured and with a pair's two barriers related by its measured gap, and were 0.45 eV off for electrons and 0.53 for holes (root mean square), with the largest misses on wide gaps. Their differences between two substrates under one metal beat predicting none, though for electrons only narrowly without the gaps of over 5 eV, but those between two metals on one substrate didn't: they were 0.44 eV off against 0.38, though 70% of those measured at 0.2 eV or more had the right sign. The works were compared with those of 62 pairs, mostly from liquid drops on ceramics or glass and then raised by 28% (the median by which the solid metals' calculated surface energies exceed their liquids' measured surface tensions), and were 0.76 J/m² too high on average, most of all on nitrides, SiC and diamond, and their differences were worse than predicting none (1.04 against 0.54 J/m²). The dipole is unchecked. Where two metals' barriers were calculated to differ by 0.65 eV or more, the measured difference was typically a third of that, so a ranking of metals is the calculation's, and may not hold in real contacts. The 25 electron barriers that were calculated at 0.6 eV or less, with 1.5 eV or more for holes, were 0.5 eV too low on average. About a fifth of the library was added after this comparison: most of its magnets, ordered alloys and semimetals, every crystal of over 24 atoms, and those with Pr, Nd or a noble gas. Eleven electron barriers with those metals, seven of them Cr's, were then 0.77 eV off, or 0.43 without Cr on BN, which was 2.2 eV too low. Three more were stopped unfinished.", "properties": {"electron barrier": {"bar": "missed, with an error in a change of substrate of 0.63 eV, against a bar of 0.40 and 1.31 for predicting no change", "least_change_taken_as_resolved": "0.65 eV"}, "hole barrier": {"bar": "missed, with an error in a change of substrate of 0.80 eV, against a bar of 0.40 and 1.71 for predicting no change", "least_change_taken_as_resolved": "0.8 eV"}}, "failed": {"a barrier's change between two metals on one substrate": "an error of 0.44 eV, against a bar of 0.40 and 0.38 for predicting no change", "work of separation": "an error in a change of 1.04 J/m², against a bar of 0.45 and 0.54 for predicting no change"}}, "known_limit": "Against measurements of liquid metals on crystals with a gap, this method's works of separation did worse than predicting no change. They are those of ideal, clean faces, and can be many times the measured ones, above all on diamond, SiC and nitrides.", "warnings": ["Nothing tests how far the two crystals would react in time, or whether this interface could be grown. Other faces, endings or oxygen contents can give very different values."], "caution": "Some of these results are doubtful; see the notes after them.", "substrate": {"formula": "BaSb2O6", "space_group": "P-31m", "lattice_lengths_A": [5.313, 5.313, 5.758], "face": "(11-20)", "cells_in_the_ending": 1, "outer_planes_before_relaxing": "O₂, O at 0.4 Å, BaSb₂ at 1.0 Å, O at 1.6 Å", "on_the_relaxed_bare_face": "each element's outermost atom lies at a depth of 0.0 Å for O, 1.0 Å for Ba and 1.1 Å for Sb", "hse06_gap_eV": 4.87, "r2scan_rvv10_gap_without_spin_orbit_coupling_eV": 3.77, "spin_orbit_coupling_included": true, "bare_ionisation_energy_eV": 8.59, "bare_electron_affinity_eV": 3.73}, "film": {"formula": "SrAg5", "space_group": "P6/mmm", "lattice_lengths_A": [5.697, 5.697, 4.548], "face": "(10-10)", "cells_in_the_ending": 1, "outer_planes_before_relaxing": "SrAg, Ag at 1.6 Å, Ag₂ at 2.5 Å", "on_the_relaxed_bare_face": "each element's outermost atom lies at a depth of 0.0 Å for Ag and 0.0 Å for Sr", "note": "The lattice lengths are the unstrained crystal's, and the bare levels the strained film's.", "bare_work_function_eV": 3.08}, "fit": "2 cells of SrAg₅(10-10) on 1 of BaSb₂O₆(11-20), with [1-210] along [0001], in 53.0 Å² and 99 atoms; the film is strained by +1.2% and +1.1% in the plane and −0.9% along its normal", "values": {"electron_barrier_eV": 1.42, "hole_barrier_eV": 3.44, "work_of_separation_J_per_m2": 2.13, "shortest_distance_across_A": 2.32, "interface_dipole_eV": -2.07}, "standard_errors": {}, "definitions": {"electron_barrier_eV": "The substrate's conduction edge less the Fermi level.", "hole_barrier_eV": "The Fermi level less the substrate's valence edge.", "work_of_separation_J_per_m2": "The energy to part the interface into two relaxed slabs, with the film still strained.", "shortest_distance_across_A": "The shortest distance between an atom of the substrate and one of the film.", "interface_dipole_eV": "How far joining raises the film's levels against the substrate's, from where a common vacuum level puts them."}, "search": ["the learned potential PET-MAD, with D3's dispersion, relaxed 32 placings of 2 pairs of endings, and has a work of separation of 2.18 J/m² for this one", "BaSb₂O₆ ends, before relaxing and in one cell of its face, in O₂, O at 0.4 Å, BaSb₂ at 1.0 Å, O at 1.6 Å", "SrAg₅ ends, before relaxing and in one cell of its face, in SrAg, Ag at 1.6 Å, Ag₂ at 2.5 Å"], "other_endings": ["in the same DFT with SrAg₅ ending in Ag, Ag₂ at 0.8 Å, Ag at 1.6 Å, which ranks 1.16 J/m² behind: electron barrier 1.47 eV, hole barrier 3.39 eV, dipole −1.04 eV and work of separation 0.98 J/m², with a bare work function of 4.16 eV for SrAg₅ and Ag–O nearest across (its joined cell's furthest atom, of Ba, moved 0.61 Å)"], "bonding": "shortest distance across 2.32 Å (Sr–O, the film's atom first); contacts within 1.17 times their covalent radii and 0.7 Å of both atoms' shortest: Sr–O 9.4 per nm² at 2.32–2.66 Å, Ag–O 1.9 per nm² at 2.34 Å, Ag–Sb 3.8 per nm² at 2.65–2.84 Å", "structure": {"cell_A": [[5.758, 0.0, 0.0], [0.0, 9.203, 0.0], [0.0, 0.0, 46.08]], "symbols": "O O O Ba Sb Sb O O O O O O Ba Sb Sb O O O O O O Ba Sb Sb O O O O O O Ba Sb Sb O O O O O O Ba Sb Sb O O O O O O Ba Sb Sb O O O O O O Ba Sb Sb O O O Ag Ag Ag Ag Sr Ag Ag Ag Ag Ag Sr Ag Ag Ag Ag Ag Sr Ag Ag Ag Ag Ag Sr Ag Ag Ag Ag Ag Sr Ag Ag Ag Ag Ag Sr Ag", "substrate_atoms": 63, "positions_from_the_learned_potential_A": [[3.98, 1.76, 6.78], [3.97, 7.44, 6.78], [4.52, 4.6, 7.6], [5.62, 9.2, 7.81], [3.29, 6.14, 7.91], [3.29, 3.06, 7.91], [2.01, 4.6, 7.98], [1.86, 7.27, 8.84], [1.86, 1.93, 8.85], [4.15, 6.41, 9.65], [4.15, 2.8, 9.65], [3.99, 0.0, 9.9], [0.18, 4.6, 10.33], [2.88, 1.54, 10.54], [2.88, 7.66, 10.54], [1.72, 9.2, 11.07], [1.75, 2.83, 11.56], [1.75, 6.38, 11.56], [4.0, 1.77, 12.18], [4.0, 7.43, 12.18], [4.0, 4.6, 12.59], [0.0, 9.2, 13.2], [2.88, 6.14, 13.2], [2.88, 3.07, 13.2], [1.76, 4.6, 13.82], [1.76, 7.43, 14.22], [1.76, 1.77, 14.22], [4.0, 6.37, 14.84], [4.0, 2.83, 14.84], [4.0, 9.2, 15.24], [0.0, 4.6, 15.86], [2.88, 1.53, 15.86], [2.88, 7.67, 15.86], [1.76, 9.2, 16.47], [1.76, 2.83, 16.88], [1.76, 6.37, 16.88], [4.0, 1.77, 17.49], [4.0, 7.43, 17.49], [4.0, 4.6, 17.9], [0.0, 9.2, 18.51], [2.88, 6.14, 18.51], [2.88, 3.07, 18.51], [1.76, 4.6, 19.13], [1.82, 7.46, 19.55], [1.79, 1.74, 19.53], [4.02, 6.32, 20.19], [4.01, 2.85, 20.15], [4.11, 9.18, 20.69], [5.66, 4.57, 21.41], [2.91, 1.53, 21.15], [2.91, 7.6, 21.22], [1.8, 9.18, 21.68], [1.61, 2.64, 22.24], [1.68, 6.38, 22.2], [3.98, 1.94, 22.75], [3.83, 7.45, 22.97], [3.83, 4.53, 23.65], [5.68, 0.11, 23.25], [2.46, 6.26, 24.07], [2.62, 3.01, 23.93], [1.27, 4.55, 24.16], [1.03, 7.47, 24.82], [0.16, 1.55, 25.61], [5.58, 8.82, 39.3], [1.22, 1.92, 38.59], [4.19, 1.92, 38.59], [2.7, 8.82, 37.99], [5.59, 8.82, 36.22], [2.7, 1.92, 36.23], [2.7, 8.82, 34.63], [4.14, 1.92, 33.81], [1.26, 1.92, 33.82], [5.58, 8.82, 33.0], [2.7, 8.82, 31.37], [5.58, 1.91, 31.37], [5.57, 8.83, 29.79], [1.31, 1.89, 29.02], [4.17, 1.95, 28.81], [2.79, 8.84, 28.26], [5.73, 8.65, 26.55], [2.33, 1.88, 26.46], [5.58, 4.22, 39.3], [1.22, 6.52, 38.59], [4.19, 6.52, 38.59], [2.7, 4.22, 37.99], [5.59, 4.21, 36.22], [2.7, 6.52, 36.23], [2.7, 4.22, 34.63], [4.14, 6.52, 33.81], [1.26, 6.52, 33.82], [5.58, 4.22, 33.0], [2.7, 4.22, 31.37], [5.58, 6.52, 31.37], [5.62, 4.2, 29.61], [1.32, 6.54, 29.02], [4.16, 6.49, 29.03], [2.67, 4.2, 28.17], [5.36, 3.85, 25.71], [2.88, 6.55, 26.66]], "relaxed_positions_A": [[3.98, 1.76, 6.78], [3.97, 7.44, 6.78], [4.52, 4.6, 7.6], [5.62, 9.2, 7.81], [3.29, 6.14, 7.91], [3.29, 3.06, 7.91], [2.01, 4.6, 7.98], [1.86, 7.27, 8.84], [1.86, 1.93, 8.85], [4.15, 6.41, 9.65], [4.15, 2.8, 9.65], [3.99, 0.0, 9.9], [0.18, 4.6, 10.33], [2.88, 1.54, 10.54], [2.88, 7.66, 10.54], [1.72, 9.2, 11.07], [1.75, 2.83, 11.56], [1.75, 6.38, 11.56], [4.0, 1.77, 12.18], [4.0, 7.43, 12.18], [4.0, 4.6, 12.59], [0.0, 9.2, 13.2], [2.88, 6.14, 13.2], [2.88, 3.07, 13.2], [1.76, 4.6, 13.82], [1.76, 7.43, 14.22], [1.76, 1.77, 14.22], [4.0, 6.37, 14.84], [4.0, 2.83, 14.84], [4.0, 9.2, 15.24], [0.0, 4.6, 15.86], [2.88, 1.53, 15.86], [2.88, 7.67, 15.86], [1.76, 9.2, 16.47], [1.76, 2.83, 16.88], [1.76, 6.37, 16.88], [4.0, 1.77, 17.49], [4.0, 7.43, 17.49], [4.0, 4.6, 17.9], [0.0, 9.2, 18.51], [2.88, 6.14, 18.51], [2.88, 3.07, 18.51], [1.76, 4.6, 19.13], [1.82, 7.45, 19.54], [1.8, 1.74, 19.52], [4.02, 6.33, 20.18], [4.0, 2.84, 20.14], [4.1, 9.17, 20.68], [5.66, 4.58, 21.41], [2.91, 1.52, 21.14], [2.91, 7.6, 21.21], [1.8, 9.18, 21.66], [1.6, 2.64, 22.22], [1.69, 6.38, 22.2], [3.96, 1.91, 22.75], [3.83, 7.45, 22.95], [3.84, 4.53, 23.61], [5.68, 0.09, 23.23], [2.47, 6.26, 24.06], [2.62, 3.02, 23.9], [1.27, 4.56, 24.17], [1.06, 7.48, 24.82], [0.19, 1.55, 25.57], [5.56, 8.82, 39.33], [1.2, 1.92, 38.61], [4.17, 1.92, 38.61], [2.69, 8.82, 38.01], [5.57, 8.82, 36.24], [2.69, 1.92, 36.26], [2.69, 8.82, 34.65], [4.13, 1.92, 33.84], [1.25, 1.92, 33.84], [5.57, 8.82, 33.02], [2.69, 8.82, 31.39], [5.57, 1.92, 31.39], [5.55, 8.84, 29.79], [1.29, 1.89, 29.03], [4.14, 1.96, 28.84], [2.78, 8.84, 28.25], [5.71, 8.66, 26.52], [2.32, 1.87, 26.48], [5.56, 4.22, 39.33], [1.2, 6.52, 38.61], [4.17, 6.52, 38.61], [2.69, 4.22, 38.01], [5.57, 4.22, 36.24], [2.69, 6.52, 36.26], [2.69, 4.22, 34.65], [4.13, 6.52, 33.84], [1.25, 6.52, 33.84], [5.57, 4.22, 33.02], [2.69, 4.22, 31.39], [5.57, 6.52, 31.39], [5.61, 4.21, 29.57], [1.31, 6.55, 29.02], [4.15, 6.5, 29.04], [2.64, 4.21, 28.15], [5.34, 3.84, 25.69], [2.88, 6.57, 26.66]], "largest_force_eV_per_A": 0.056}, "notes_on_the_results": {"warnings": ["The joined cell has rearranged, moving an atom of O in BaSb₂O₆ by 1.7 Å, and another search could end elsewhere.", "The crystals have begun to react or mix, and the values include that. These atoms have lost at least half of their shortest bonds to their own crystal, and are bonded to the other: 1 O of BaSb₂O₆ (from Sb to Sr)."]}, "run_times": ["structure search with the learned potential PET-MAD and D3 (99 atoms): 339 s on 16 vCPUs (AMD EPYC).", "r²SCAN+rVV10 potentials and edges of a bulk crystal in our DFT code (9 atoms): 5 s on 16 vCPUs (AMD EPYC).", "HSE06 band edges of a bulk crystal in our DFT code (9 atoms): 8 s on 16 vCPUs (AMD EPYC).", "r²SCAN+rVV10 relaxation of a slab in our DFT code, 5 runs (36 to 99 atoms): 41 to 439 s each on 16 vCPUs (AMD EPYC, Intel Xeon).", "r²SCAN+rVV10 single point of a slab in our DFT code, 5 runs (36 to 99 atoms): 42 to 497 s each on 16 vCPUs (AMD EPYC, Intel Xeon)."]}